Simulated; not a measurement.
{"subject": "Diffusion of the Al interstitial along the coincidence interface of Al-terminated θ-CuAl2(001) with N-terminated WC-type TaN(0001)", "series": ["Interstitials diffusing along the coincidence interface of Al-terminated θ-CuAl2(001) with N-terminated WC-type TaN(0001), in which the moving element changes", "Diffusion of the Al interstitial along interfaces of CuAl2 (θ phase), in which the liner or cap changes"], "method": "Plane-wave PAW r²SCAN, at a cutoff of 510 eV, with no spin–orbit coupling, zero-point energy, tunnelling or entropy. The periodic cell has 210 sites and one defect, 8.5 Å from its images. Its size is fixed, as are the atoms at its second interface, 13.8 Å away through the CuAl2 and 9.8 Å on the other side. The perfect crystal's cell has 96 sites, and meshes that are about as dense. A learned potential proposed the defect's forms and the hops between them, some of several atoms at once, from 4.5 Å into the CuAl2, where heights are negative, to 1.0 Å beyond the interface. An optimiser of ours then relaxed on r²SCAN's forces the forms that might be lowest, and the forms and saddles of the lowest routes, aiming at 0.03 eV/Å, on 4 k-points and with a Gaussian smearing of 0.25 eV. Those runs had no spin. Hops in which atoms pass from site to site in a ring round the cell, or that take an antisite about half its width from the rest of the defect, were left out. Each relaxed hop was traced from end to end, in steps that move no atom by more than about 1 Å, so a short one may have no points but its ends and its top. No frequencies were calculated. Each energy is a single point on 24 k-points, with a search for lower electronic states, extrapolated from a smearing of 0.15 eV. There the program solves a few k-points and interpolates to the rest, and the search's trials take a coarser mesh. The other methods are such single points on r²SCAN's deciding structures, on 24 k-points, scaled to their own volume of CuAl2: PBEsol (480 eV, lengths × 1.0011) and RPBE (480 eV, lengths × 1.0199). Lengths, charges and moments are r²SCAN's. A route is a chain of hops that carries the defect on without end, at least partly along the named direction, and its migration barrier is its highest point over that defect's lowest form. Forms with Al on the other element's site, beside an extra atom of that, were sought too, and a barrier counts from one if it's lowest. Hops to them weren't sought systematically, though any that turned up count, and that atom wasn't followed away. The clean interface has the crystal's composition, and a strongly bound defect may mean that a real one doesn't. Each migration barrier counts from the lowest state in its own cell, so where the interface binds the mover it can have a higher one than the crystal and still carry more.", "known_errors": "In random cases without a gap, a second search, twice as hard and on another potential, changed the easiest direction's value by 0.03 eV on average (2% of the mean value), and by over 0.1 eV in 4 of 32, and the other direction's by 0.02 eV on average (1% of the mean value), and by over 0.1 eV in 3 of 32. In tests, mostly of metals' grain boundaries, a new search in a cell of about twice the area changed the easiest direction's value by 0.15 eV on average (8% of the mean value), and by over 0.1 eV in 7 of 12, and the other direction's by 0.13 eV on average (6% of the mean value), and by over 0.1 eV in 3 of 11. One ordered boundary or interface at 0 K isn't a real one, which is more disordered and has many routes.", "lab_check": "This sort missed its lab check, of activation energies along wires' interfaces. Differences between liners or caps were off by 0.39 eV, or 128% of their measured size. Real liners and caps are often amorphous, and ours are crystals.", "clean_interface": {"method": "r²SCAN", "surface_cells_of_wire_and_partner": [3, 15], "angle_between_their_shortest_lattice_vectors_deg": 15.0, "wire_strain_percent": 0, "partner_principal_strains_percent": [0.1, -3.7], "wire_thickness_A": 13.8, "partner_thickness_A": 9.8, "wire_atoms_in_a_full_layer": 18, "wire_atoms_added_at_the_interface": 15, "wires_outer_layers": [{"atoms": 14, "spacing_from_the_partners_first_layer_A": 1.09}], "pairs_across_the_interface": {"Al-N": {"shortest_A": 1.87, "within_2.3_A": {"pairs_per_nm2": 38.9, "mean_A": 1.99}}, "Al-Ta": {"shortest_A": 2.94, "within_3.49_A": {"pairs_per_nm2": 38.9, "mean_A": 3.05}}, "Cu-N": {"shortest_A": 3.08}}, "work_of_parting_one_layer_within_the_wire_J_m2": 2.54, "found_by": "learned potentials' searches over translations and the number of the wire's formula units, with the lowest forms relaxed in r²SCAN. The orientation and termination were chosen, and the interface was kept sharp.", "antisites": "The clean interface already has Cu on or near sites of the crystal's Al (2.6 to 3.2 Å from the plane) and Al on a site of the crystal's Cu (3.6 Å from the plane). Sites here are named by their atoms in the clean cell. So a guest or vacancy in such an atom's place is really on the other sublattice, and its binding includes that antisite's removal, while the other element in its place restores the crystal's order."}, "doubts": ["Some of these results are doubtful; see the notes after them."], "in_the_perfect_crystal": [{"defect": "the Al interstitial", "searched": {"PET-MAD": {"starts": 116, "forms": 3, "paths": 292}, "r²SCAN": {"forms": 4, "paths": 1, "further_tops_looked_at": 4}}, "forms": [{"form": "A", "antisites": ["Al on Cu"], "atoms_between_sites": ["Cu"], "Al_atom_farthest_off_a_site": {"neighbours_A": {"Cu": [2.37, 2.39, 2.44], "Al": [2.65, 2.68, 2.69, 2.7, 2.71, 2.71, 2.74, 2.85]}, "next_atom_beyond_those_A": 4.1, "Voronoi_volume_A3": 13.2, "from_the_nearest_Al_site_A": 2.45}, "host_atoms_well_off_their_sites": 2, "over_the_lowest_form_eV": {"r²SCAN": 0.0}}, {"form": "B", "antisites": ["Al on Cu"], "atoms_between_sites": ["Cu"], "Al_atom_farthest_off_a_site": {"neighbours_A": {"Cu": [2.37, 2.4], "Al": [2.59, 2.64, 2.66, 2.66, 2.66, 2.68, 2.69, 2.69]}, "next_atom_beyond_those_A": 3.66, "Voronoi_volume_A3": 13.4, "from_the_nearest_Al_site_A": 2.54}, "host_atoms_well_off_their_sites": 2, "over_the_lowest_form_eV": {"r²SCAN": 0.32}}, {"form": "C", "antisites": ["Al on Cu"], "atoms_between_sites": ["Cu"], "Al_atom_farthest_off_a_site": {"neighbours_A": {"Cu": [2.37, 2.38], "Al": [2.65, 2.65, 2.66, 2.66, 2.67, 2.67, 2.68, 2.68]}, "next_atom_beyond_those_A": 4.15, "Voronoi_volume_A3": 13.3, "from_the_nearest_Al_site_A": 2.53}, "host_atoms_well_off_their_sites": 2, "over_the_lowest_form_eV": {"r²SCAN": 0.34}}, {"form": "D", "atoms_between_sites": ["Al", "Al", "Al"], "Al_atom_farthest_off_a_site": {"neighbours_A": {"Al": [2.42, 2.42, 2.47, 2.65, 2.65], "Cu": [2.63, 2.63, 2.63, 2.63]}, "next_atom_beyond_those_A": 3.32, "Voronoi_volume_A3": 14.3, "from_the_nearest_Al_site_A": 1.67}, "host_atoms_well_off_their_sites": 1, "over_the_lowest_form_eV": {"r²SCAN": 0.69}}], "main_hops": [{"hop": 1, "between_forms": ["D", "D"], "atoms_that_move_A": [["Al", 1.26], ["Al", 1.12]], "Al_at_the_top": {"neighbours_A": {"Al": [2.44, 2.46, 2.66, 2.71, 2.71], "Cu": [2.66, 2.66]}, "next_atom_beyond_those_A": 3.01, "Voronoi_volume_A3": 15.6}, "top_over_its_two_ends_eV": {"r²SCAN": [0.2, 0.2]}, "top_over_the_lowest_form_eV": {"r²SCAN": 0.89}}], "lowest_route_in_any_direction": {"hops_in_a_repeat": 2, "repeat_A": 6.0, "highest_hop": 1, "migration_barrier_eV": {"r²SCAN": 0.89, "PBEsol": 0.87, "RPBE": 0.72}}}], "at_the_interface": [{"defect": "the Al interstitial", "searched": {"PET-MAD": {"starts": 396, "forms": 85, "paths": 937}, "r²SCAN": {"forms": 15, "paths": 4, "further_tops_looked_at": 10}}, "forms": [{"form": "A", "atoms_between_sites": ["Al"], "Al_atom_farthest_off_a_site": {"height_A": -0.59, "neighbours_A": {"N": [1.95, 1.95, 2.04]}, "next_atom_beyond_those_A": 2.51, "Voronoi_volume_A3": 12.2, "from_the_nearest_Al_site_A": 2.76}, "host_atoms_well_off_their_sites": 1, "over_the_lowest_form_eV": {"r²SCAN": 0.0}}, {"form": "B", "atoms_between_sites": ["Al"], "Al_atom_farthest_off_a_site": {"height_A": -0.59, "neighbours_A": {"N": [1.95, 1.95, 2.04]}, "next_atom_beyond_those_A": 2.5, "Voronoi_volume_A3": 12.2, "from_the_nearest_Al_site_A": 2.76}, "host_atoms_well_off_their_sites": 1, "over_the_lowest_form_eV": {"r²SCAN": 0.0}}, {"form": "C", "antisites": ["Al on Cu"], "atoms_between_sites": ["Al", "Al", "Cu"], "Al_atom_farthest_off_a_site": {"height_A": -2.75, "neighbours_A": {"Cu": [2.37, 2.64], "Al": [2.65, 2.67, 2.69, 2.79, 2.83, 2.85, 2.94, 2.95, 2.96, 3.07]}, "next_atom_beyond_those_A": 3.59, "Voronoi_volume_A3": 15.0, "from_the_nearest_Al_site_A": 2.5}, "host_atoms_well_off_their_sites": 2, "over_the_lowest_form_eV": {"r²SCAN": 0.14}}, {"form": "D", "antisites": ["Al on Cu"], "atoms_between_sites": ["Cu"], "Al_atom_farthest_off_a_site": {"height_A": -2.6, "neighbours_A": {"Cu": [2.46, 2.58, 2.63, 2.73, 2.76, 2.78], "Al": [2.59, 2.61, 2.62, 2.63, 2.74, 2.8]}, "next_atom_beyond_those_A": 3.46, "Voronoi_volume_A3": 13.3, "from_the_nearest_Al_site_A": 2.41}, "host_atoms_well_off_their_sites": 2, "over_the_lowest_form_eV": {"r²SCAN": 0.95}}, {"form": "E", "antisites": ["Al on Cu"], "atoms_between_sites": ["Al", "Cu"], "Al_atom_farthest_off_a_site": {"height_A": -0.51, "neighbours_A": {"N": [1.88, 1.98, 2.03]}, "next_atom_beyond_those_A": 2.46, "Voronoi_volume_A3": 12.5, "from_the_nearest_Al_site_A": 2.71}, "host_atoms_well_off_their_sites": 3, "over_the_lowest_form_eV": {"r²SCAN": 1.1}}, {"form": "F", "antisites": ["Al on Cu"], "atoms_between_sites": ["Al", "Al", "Cu"], "Al_atom_farthest_off_a_site": {"height_A": -2.53, "neighbours_A": {"Cu": [2.52, 2.64, 2.64, 2.65, 2.67, 2.93], "Al": [2.57, 2.61, 2.68, 2.79, 2.85, 2.87]}, "next_atom_beyond_those_A": 3.4, "Voronoi_volume_A3": 14.1, "from_the_nearest_Al_site_A": 2.34}, "host_atoms_well_off_their_sites": 3, "over_the_lowest_form_eV": {"r²SCAN": 1.34}}], "main_hops": [{"hop": 1, "between_forms": ["D", "F"], "atoms_that_move_A": [["Al", 1.25]], "Al_at_the_top": {"height_A": -1.19, "neighbours_A": {"N": [1.92]}, "next_atom_beyond_those_A": 2.53, "Voronoi_volume_A3": 14.5}, "top": "Its higher end, as no barrier was found between the two.", "top_over_its_two_ends_eV": {"r²SCAN": [0.39, 0.0]}, "top_over_the_lowest_form_eV": {"r²SCAN": 1.34}}, {"hop": 2, "between_forms": ["E", "B"], "atoms_that_move_A": [["Cu", 2.52], ["Al", 2.26]], "Cu_at_the_top": {"height_A": -4.15, "neighbours_A": {"Al": [2.33, 2.35, 2.53, 2.53, 2.6], "Cu": [2.46, 2.47, 2.56, 2.64]}, "next_atom_beyond_those_A": 3.06, "Voronoi_volume_A3": 12.6}, "top_over_its_two_ends_eV": {"r²SCAN": [0.48, 1.58]}, "top_over_the_lowest_form_eV": {"r²SCAN": 1.58}}, {"hop": 3, "between_forms": ["E", "F"], "atoms_that_move_A": [["Al", 1.76], ["Al", 0.82]], "Al_at_the_top": {"height_A": -1.0, "neighbours_A": {"N": [1.89]}, "next_atom_beyond_those_A": 2.41, "Voronoi_volume_A3": 14.8}, "top_over_its_two_ends_eV": {"r²SCAN": [0.52, 0.28]}, "top_over_the_lowest_form_eV": {"r²SCAN": 1.62}}, {"hop": 4, "between_forms": ["D", "B"], "atoms_that_move_A": [["Al", 2.8], ["Cu", 2.49], ["Al", 2.44]], "Al_at_the_top": {"height_A": -0.52, "neighbours_A": {"N": [1.9, 1.96, 2.02]}, "next_atom_beyond_those_A": 2.49, "Voronoi_volume_A3": 12.0}, "top_over_its_two_ends_eV": {"r²SCAN": [0.77, 1.72]}, "top_over_the_lowest_form_eV": {"r²SCAN": 1.72}}], "lowest_route_along_[010]": {"hops_in_a_repeat": 4, "repeat_A": {"[010]": 6.0, "[-100]": 6.0}, "highest_hop": 4, "migration_barrier_eV": {"r²SCAN": 1.72, "PBEsol": 1.55, "RPBE": 1.44}}, "lowest_route_along_[-100]": {"hops_in_a_repeat": 4, "repeat_A": {"[010]": 6.0, "[-100]": 6.0}, "highest_hop": 4, "migration_barrier_eV": {"r²SCAN": 1.72, "PBEsol": 1.55, "RPBE": 1.44}}}], "result": {"in the perfect crystal": {"migration_barrier_eV": {"r²SCAN": 0.89, "PBEsol": 0.87, "RPBE": 0.72}}, "along [010]": {"migration_barrier_eV": {"r²SCAN": 1.72, "PBEsol": 1.55, "RPBE": 1.44}}, "along [-100]": {"migration_barrier_eV": {"r²SCAN": 1.72, "PBEsol": 1.55, "RPBE": 1.44}}, "segregation_energy_eV_negative_if_bound": {"r²SCAN": -1.66, "PBEsol": -1.82, "RPBE": -1.35}, "easiest_top_over_the_lowest_state_in_the_perfect_crystal_eV": {"r²SCAN": 0.06, "PBEsol": -0.27, "RPBE": 0.09}, "easiest_direction_less_the_perfect_crystal_eV": {"r²SCAN": 0.82, "PBEsol": 0.68, "RPBE": 0.72}, "agreement": "The methods agree on the sign. In r²SCAN, PBEsol and RPBE the migration barrier is higher along the interface. They span 0.14 eV, or 17% of the largest.", "with_the_segregation_energy_counted": {"about": "That difference plus the segregation energy is the change in the activation energy of the flux that this defect carries, while it's dilute and in equilibrium with the perfect crystal. A strongly bound one soon fills its sites, and then gains less. Another defect may carry more.", "easiest_direction_less_the_perfect_crystal_eV": {"r²SCAN": -0.83, "PBEsol": -1.14, "RPBE": -0.63}, "agreement": "The methods agree on the sign. In r²SCAN, PBEsol and RPBE that flux has a lower activation energy along the interface. They span 0.51 eV, or 45% of the largest."}, "log10_rates": {"about": "The common logarithm of (kT/h) exp(−E/kT), per second, with that migration barrier as E. The prefactor is assumed, and entropies and correlation are left out, so it may be off by a few powers of ten. It's for a defect that is already there.", "at_100_C": {"easiest direction": {"r²SCAN": -10.3, "PBEsol": -8.0, "RPBE": -6.6, "spread": 3.7}, "perfect crystal": {"r²SCAN": 0.9, "PBEsol": 1.1, "RPBE": 3.2, "spread": 2.3}}, "at_400_C": {"easiest direction": {"r²SCAN": 0.3, "PBEsol": 1.5, "RPBE": 2.4, "spread": 2.1}, "perfect crystal": {"r²SCAN": 6.5, "PBEsol": 6.6, "RPBE": 7.8, "spread": 1.3}}}}, "structures": {"of": "the Al interstitial, at the interface, relaxed in r²SCAN", "cell_A": [[6.0007, 6.0007, 0.0], [-12.0015, 6.0007, 0.0], [1.5852, -1.3009, 23.6396]], "interface_at_z_A": 11.82, "symbols": "Cu Cu Cu Cu Cu Cu Ta Ta Ta Ta Ta Ta Ta Ta Ta Ta Ta Ta Ta Ta Ta N N N N N N N N N N N N N N N Al Al Al Al Al Al Al Al Al Al Al Al Cu Cu Cu Cu Cu Cu Cu Cu Cu Cu Cu Cu Cu Cu Cu Cu Cu Cu Cu Cu Cu Cu Cu Cu N N N N N N N N N N N N N N N Ta Ta Ta Ta Ta Ta Ta Ta Ta Ta Ta Ta Ta Ta Ta N N N N N N N N N N N N N N N Ta Ta Ta Ta Ta Ta Ta Ta Ta Ta Ta Ta Ta Ta Ta N N N N N N N N N N N N N N N Cu Cu Cu Cu Cu Al Al Al Al Al Al Al Al Al Al Al Al Al Al Al Al Al Al Al Al Al Al Al Al Al Al Al Al Al Al Al Al Al Al Al Al Al Al Al Al Al Al Al Al Al Al Al Al Al Al Al Al Al Al Al Al Al Al Al", "lowest_form_A": [[-4.39, 6.07, 22.14], [-5.01, 10.53, 0.31], [-2.65, 1.96, 0.21], [1.98, 3.51, 0.37], [-4.35, 3.86, 0.34], [-2.26, 4.6, 22.76], [0.44, 1.29, 19.58], [-4.74, 10.48, 19.59], [-2.38, 2.1, 19.61], [4.44, 5.27, 19.61], [-6.81, 8.51, 19.63], [-5.17, 2.9, 19.63], [1.62, 6.07, 19.62], [2.41, 3.3, 19.55], [-8.79, 6.5, 19.52], [-8.01, 3.7, 19.61], [-1.15, 6.88, 19.66], [-0.36, 4.11, 19.62], [-3.97, 7.67, 19.57], [-3.17, 4.88, 19.68], [-6.0, 5.74, 19.59], [-1.16, 0.89, 21.03], [5.71, 4.12, 21.02], [-3.94, 1.64, 20.99], [2.83, 4.85, 21.01], [3.54, 2.09, 20.93], [-0.75, 8.52, 21.18], [0.04, 5.7, 20.96], [0.85, 2.9, 20.97], [1.65, 0.09, 20.95], [-3.58, 9.21, 20.99], [-2.76, 6.54, 20.97], [-1.92, 3.66, 20.97], [-5.59, 7.36, 20.91], [-4.88, 4.52, 20.93], [-7.64, 5.35, 20.95], [-5.24, 8.85, 21.99], [-6.49, 4.3, 21.97], [0.87, 7.96, 22.42], [-8.79, 6.51, 22.09], [2.43, 3.26, 22.12], [0.14, -0.3, 22.0], [-7.89, 7.92, 0.05], [3.18, 6.41, 22.01], [-6.1, 5.56, 0.12], [0.24, 5.35, 22.81], [-0.71, 2.57, 22.01], [-2.41, 8.03, 22.04], [-8.52, 5.17, 0.7], [-5.38, 7.98, 0.73], [4.34, 4.4, 0.7], [-0.26, 2.59, 0.23], [-1.96, 4.68, 0.67], [0.59, 7.69, 0.61], [-5.08, 7.7, 3.18], [-8.1, 4.61, 3.12], [0.82, 1.91, 3.05], [3.92, 4.86, 3.21], [0.86, 7.58, 3.14], [-2.12, 4.85, 3.12], [-8.18, 4.78, 5.52], [-5.13, 7.78, 5.55], [3.9, 4.78, 5.69], [0.85, 1.75, 5.61], [-2.16, 4.76, 5.51], [0.86, 7.72, 5.64], [-5.08, 7.78, 7.97], [-8.24, 4.79, 7.96], [1.76, 5.81, 9.29], [-0.91, 6.59, 9.26], [-6.74, 3.19, 9.18], [-4.27, 3.94, 8.93], [-1.18, 0.9, 12.33], [-6.37, 10.1, 12.3], [2.02, 7.69, 12.29], [2.85, 4.88, 12.35], [-8.36, 8.08, 12.34], [-0.74, 8.47, 12.35], [0.05, 5.67, 12.38], [0.83, 2.88, 12.36], [-10.38, 6.09, 12.31], [-3.57, 9.29, 12.34], [-2.75, 6.47, 12.36], [-1.98, 3.7, 12.3], [-5.56, 7.31, 12.3], [-4.77, 4.48, 12.34], [-7.59, 5.28, 12.3], [0.42, 1.29, 13.8], [-4.77, 10.49, 13.78], [-2.38, 2.09, 13.79], [4.43, 5.29, 13.79], [-6.77, 8.49, 13.78], [-5.17, 2.88, 13.81], [1.63, 6.09, 13.8], [2.43, 3.29, 13.81], [-8.78, 6.48, 13.78], [-1.98, 9.69, 13.79], [-1.16, 6.88, 13.82], [-0.37, 4.09, 13.81], [-3.97, 7.7, 13.79], [-3.17, 4.89, 13.81], [-5.98, 5.7, 13.8], [-1.18, 0.9, 15.23], [5.63, 4.1, 15.22], [-3.98, 1.7, 15.24], [2.83, 4.9, 15.23], [3.63, 2.09, 15.22], [-0.77, 8.49, 15.24], [0.03, 5.69, 15.25], [0.82, 2.89, 15.23], [1.62, 0.09, 15.22], [-3.57, 9.29, 15.23], [-2.77, 6.49, 15.24], [-1.98, 3.69, 15.24], [-5.57, 7.3, 15.22], [-4.78, 4.49, 15.24], [-7.58, 5.29, 15.22], [0.42, 1.29, 16.69], [-4.77, 10.49, 16.68], [-2.37, 2.09, 16.71], [4.43, 5.29, 16.7], [-6.77, 8.49, 16.69], [-5.17, 2.89, 16.72], [1.63, 6.09, 16.71], [2.43, 3.29, 16.68], [-8.77, 6.49, 16.67], [-7.97, 3.68, 16.7], [-1.17, 6.89, 16.72], [-0.38, 4.09, 16.71], [-3.97, 7.69, 16.7], [-3.17, 4.89, 16.73], [-5.97, 5.69, 16.7], [-1.18, 0.89, 18.12], [5.63, 4.09, 18.12], [-3.98, 1.7, 18.14], [2.84, 4.9, 18.12], [3.62, 2.1, 18.09], [-0.77, 8.5, 18.14], [0.02, 5.7, 18.14], [0.82, 2.89, 18.11], [1.62, 0.09, 18.1], [-3.57, 9.29, 18.11], [-2.76, 6.48, 18.15], [-1.98, 3.7, 18.15], [-5.59, 7.31, 18.11], [-4.78, 4.5, 18.15], [-7.58, 5.29, 18.11], [2.4, 3.27, 9.28], [-2.1, 4.7, 7.96], [-6.97, 8.7, 9.18], [-0.18, 3.96, 9.28], [-3.22, 8.93, 9.28], [-7.17, 6.74, 2.3], [-3.26, 8.93, 1.64], [-3.9, 6.04, 1.7], [-5.97, 9.88, 2.42], [-1.06, 0.7, 1.78], [-8.9, 8.75, 2.41], [-10.36, 6.83, 1.02], [0.17, 4.26, 2.14], [-1.29, 6.94, 2.04], [-3.09, 2.74, 2.32], [2.3, 5.91, 1.41], [-5.95, 3.79, 2.23], [-4.14, 9.79, 4.38], [-6.09, 5.67, 4.49], [-1.18, 8.67, 4.47], [-9.23, 6.71, 4.26], [1.8, 3.84, 4.57], [5.93, 5.78, 4.41], [-7.26, 8.65, 4.55], [2.91, 6.76, 4.4], [-4.25, 3.81, 4.45], [-0.09, 5.69, 4.54], [-1.15, 2.73, 4.35], [-3.09, 6.8, 4.39], [-7.18, 6.83, 6.77], [-3.13, 8.78, 6.75], [-4.21, 5.67, 6.7], [-6.16, 9.76, 6.79], [-1.18, 0.83, 6.76], [2.84, 2.74, 6.89], [-10.19, 5.8, 6.7], [-0.14, 3.69, 6.78], [-1.25, 6.77, 6.77], [-3.08, 2.77, 6.59], [1.9, 5.59, 6.83], [-6.18, 3.81, 6.77], [-4.94, 10.6, 8.95], [-6.11, 5.74, 9.06], [-5.16, 8.91, 11.16], [5.99, 5.74, 11.17], [0.52, 1.5, 8.89], [4.18, 5.14, 8.86], [-8.83, 6.87, 9.02], [4.02, 3.68, 11.22], [0.96, 7.72, 8.16], [-0.75, 2.49, 11.22], [3.23, 6.47, 11.19], [-3.33, 6.47, 9.08], [-2.24, 7.98, 11.22], [-7.18, 6.92, 11.21], [-9.18, 4.88, 11.16], [-6.37, 4.11, 11.31], [-1.47, 5.25, 11.18], [0.47, 7.18, 11.17], [-4.39, 6.07, 11.34], [1.27, 4.45, 11.24], [-2.27, 2.2, 9.0], [2.02, 1.7, 11.26], [-3.55, 3.27, 11.23]], "top_of_the_easiest_route_A": [[-4.39, 6.07, 22.14], [-5.01, 10.53, 0.31], [-2.65, 1.96, 0.21], [1.98, 3.51, 0.37], [-4.35, 3.86, 0.34], [-2.26, 4.6, 22.76], [0.44, 1.29, 19.58], [-4.74, 10.48, 19.59], [-2.38, 2.1, 19.61], [4.44, 5.27, 19.61], [-6.81, 8.51, 19.63], [-5.17, 2.9, 19.63], [1.62, 6.07, 19.62], [2.41, 3.3, 19.55], [-8.79, 6.5, 19.52], [-8.01, 3.7, 19.61], [-1.15, 6.88, 19.66], [-0.36, 4.11, 19.62], [-3.97, 7.67, 19.57], [-3.17, 4.88, 19.68], [-6.0, 5.74, 19.59], [-1.16, 0.89, 21.03], [5.71, 4.12, 21.02], [-3.94, 1.64, 20.99], [2.83, 4.85, 21.01], [3.54, 2.09, 20.93], [-0.75, 8.52, 21.18], [0.04, 5.7, 20.96], [0.85, 2.9, 20.97], [1.65, 0.09, 20.95], [-3.58, 9.21, 20.99], [-2.76, 6.54, 20.97], [-1.92, 3.66, 20.97], [-5.59, 7.36, 20.91], [-4.88, 4.52, 20.93], [-7.64, 5.35, 20.95], [-5.24, 8.85, 21.99], [-6.49, 4.3, 21.97], [0.87, 7.96, 22.42], [-8.79, 6.51, 22.09], [2.43, 3.26, 22.12], [0.14, -0.3, 22.0], [-7.89, 7.92, 0.05], [3.18, 6.41, 22.01], [-6.1, 5.56, 0.12], [0.24, 5.35, 22.81], [-0.71, 2.57, 22.01], [-2.41, 8.03, 22.04], [-8.52, 5.15, 0.7], [-5.38, 7.98, 0.73], [4.34, 4.4, 0.69], [-0.26, 2.59, 0.22], [-1.96, 4.68, 0.66], [0.58, 7.69, 0.6], [-5.09, 7.7, 3.17], [-8.11, 4.61, 3.11], [0.82, 1.91, 3.02], [3.92, 4.85, 3.18], [0.84, 7.58, 3.14], [-2.14, 4.82, 3.1], [-8.2, 4.78, 5.52], [-5.12, 7.77, 5.55], [3.92, 4.75, 5.63], [0.86, 1.73, 5.55], [-2.19, 4.73, 5.5], [0.84, 7.72, 5.65], [-5.1, 7.82, 7.97], [-8.23, 4.84, 7.97], [1.97, 5.93, 9.35], [-0.0, 5.6, 8.07], [-6.76, 3.28, 9.18], [-4.26, 3.96, 9.03], [-1.17, 0.9, 12.33], [-6.37, 10.1, 12.31], [2.02, 7.7, 12.32], [2.85, 4.88, 12.36], [-8.37, 8.09, 12.34], [-0.74, 8.47, 12.35], [0.09, 5.67, 12.39], [0.84, 2.88, 12.35], [-10.37, 6.09, 12.32], [-3.59, 9.32, 12.37], [-2.81, 6.54, 12.44], [-1.97, 3.66, 12.4], [-5.56, 7.31, 12.29], [-4.76, 4.49, 12.33], [-7.58, 5.29, 12.3], [0.43, 1.29, 13.81], [-4.77, 10.5, 13.79], [-2.38, 2.09, 13.82], [4.44, 5.29, 13.81], [-6.77, 8.5, 13.79], [-5.17, 2.89, 13.81], [1.64, 6.09, 13.82], [2.43, 3.29, 13.81], [-8.77, 6.49, 13.79], [-1.98, 9.69, 13.79], [-1.16, 6.87, 13.8], [-0.38, 4.1, 13.79], [-3.97, 7.71, 13.81], [-3.15, 4.9, 13.8], [-5.97, 5.7, 13.8], [-1.17, 0.9, 15.24], [5.63, 4.1, 15.23], [-3.98, 1.7, 15.26], [2.83, 4.9, 15.24], [3.63, 2.1, 15.22], [-0.77, 8.49, 15.24], [0.03, 5.69, 15.25], [0.82, 2.9, 15.24], [1.63, 0.1, 15.23], [-3.57, 9.3, 15.24], [-2.77, 6.5, 15.25], [-1.98, 3.7, 15.25], [-5.58, 7.3, 15.24], [-4.77, 4.5, 15.24], [-7.57, 5.29, 15.23], [0.42, 1.29, 16.69], [-4.77, 10.49, 16.69], [-2.37, 2.1, 16.72], [4.43, 5.29, 16.7], [-6.77, 8.49, 16.69], [-5.17, 2.89, 16.72], [1.63, 6.1, 16.71], [2.43, 3.29, 16.68], [-8.77, 6.49, 16.67], [-7.97, 3.69, 16.7], [-1.17, 6.89, 16.72], [-0.37, 4.1, 16.71], [-3.97, 7.69, 16.7], [-3.17, 4.89, 16.72], [-5.97, 5.69, 16.7], [-1.18, 0.89, 18.12], [5.63, 4.09, 18.13], [-3.98, 1.7, 18.15], [2.84, 4.9, 18.12], [3.62, 2.1, 18.1], [-0.77, 8.5, 18.15], [0.02, 5.7, 18.15], [0.82, 2.89, 18.11], [1.62, 0.1, 18.1], [-3.57, 9.29, 18.12], [-2.76, 6.48, 18.15], [-1.98, 3.7, 18.15], [-5.59, 7.31, 18.11], [-4.78, 4.5, 18.15], [-7.58, 5.3, 18.11], [2.41, 3.31, 9.27], [-2.17, 4.64, 7.95], [-6.96, 8.72, 9.2], [-0.17, 3.55, 9.23], [-3.18, 8.99, 9.36], [-7.17, 6.73, 2.29], [-3.26, 8.92, 1.64], [-3.91, 6.04, 1.69], [-5.97, 9.87, 2.41], [-1.07, 0.7, 1.76], [-8.9, 8.74, 2.4], [-10.36, 6.82, 1.0], [0.16, 4.26, 2.12], [-1.3, 6.92, 2.04], [-3.12, 2.73, 2.31], [2.29, 5.92, 1.4], [-5.96, 3.78, 2.22], [-4.14, 9.78, 4.37], [-6.1, 5.67, 4.48], [-1.2, 8.66, 4.44], [-9.23, 6.7, 4.23], [1.8, 3.85, 4.54], [5.94, 5.77, 4.37], [-7.26, 8.63, 4.53], [2.89, 6.76, 4.37], [-4.27, 3.8, 4.44], [-0.11, 5.69, 4.53], [-1.18, 2.71, 4.31], [-3.12, 6.78, 4.36], [-7.19, 6.84, 6.75], [-3.19, 8.85, 6.81], [-4.23, 5.66, 6.7], [-6.16, 9.78, 6.75], [-1.16, 0.8, 6.72], [2.84, 2.74, 6.86], [-10.19, 5.82, 6.71], [-0.15, 3.59, 6.71], [-1.43, 6.89, 6.65], [-3.09, 2.7, 6.57], [2.06, 5.67, 6.83], [-6.22, 3.8, 6.77], [-4.93, 10.53, 8.94], [-6.09, 5.79, 9.06], [-5.14, 8.91, 11.2], [6.0, 5.72, 11.21], [0.5, 1.27, 8.91], [4.29, 5.15, 8.89], [-8.81, 6.91, 9.02], [4.02, 3.69, 11.24], [0.89, 7.79, 8.23], [-0.8, 2.55, 11.31], [3.24, 6.48, 11.28], [-3.29, 6.58, 9.01], [-2.17, 7.86, 11.19], [-7.18, 6.93, 11.23], [-9.18, 4.88, 11.19], [-6.35, 4.1, 11.32], [-3.49, 3.3, 11.3], [0.47, 7.16, 11.19], [-4.32, 6.08, 11.34], [1.23, 4.48, 11.24], [-2.36, 2.1, 9.04], [2.02, 1.71, 11.26], [-1.33, 5.36, 10.3]]}, "notes_on_the_results": {"doubts": ["For the Al interstitial, at the interface: its route along [010] passes a form with an atom on another element's site, and such routes weren't sought systematically.", "For the Al interstitial, at the interface: its route along [-100] passes a form with an atom on another element's site, and such routes weren't sought systematically.", "For the Al interstitial, at the interface: its highest hop along [010] moves 3 atoms at once, by 7.7 Å in all, in a cell only 8.5 Å wide, so its barrier may depend on that width.", "For the Al interstitial, at the interface: its highest hop along [-100] moves 3 atoms at once, by 7.7 Å in all, in a cell only 8.5 Å wide, so its barrier may depend on that width.", "For the Al interstitial, in the perfect crystal: its lowest form has an atom on another element's site, and might come apart."]}, "run_times": ["search for forms and paths on the learned potential PET-MAD, 2 runs (211 atoms): 101 to 10,779 s each on 16 vCPUs (AMD EPYC).", "r²SCAN relaxations of forms, paths and saddles in the DFT code, 20 runs (211 atoms): 151 to 6,718 s each on 16 vCPUs (AMD EPYC, AMD EPYC 9755, Intel Xeon, Intel Xeon 6975P-C).", "search for forms and paths on the learned potential PET-MAD, 11 runs (97 to 211 atoms): 4 to 2,765 s each on 8 vCPUs (AMD EPYC, Intel Xeon).", "r²SCAN relaxations of forms, paths and saddles in the DFT code (211 atoms): 12,878 s on 32 vCPUs (AMD EPYC 9755).", "r²SCAN single point, with a search for lower electronic states, in the DFT code, 15 runs (210 to 211 atoms): 55 to 67 s each on one H100.", "PBEsol stresses of the perfect crystal, for its lattice, in the DFT code (6 atoms): 51 s on 16 vCPUs (AMD EPYC).", "PBEsol single point, with a search for lower electronic states, in the DFT code, 4 runs (211 atoms): 30 to 37 s each on one H100.", "RPBE stresses of the perfect crystal, for its lattice, in the DFT code (6 atoms): 49 s on 16 vCPUs (AMD EPYC).", "RPBE single point, with a search for lower electronic states, in the DFT code, 4 runs (211 atoms): 31 to 37 s each on one H100.", "PBEsol single point, with a search for lower electronic states, in the DFT code (210 atoms): 1,022 s on 16 vCPUs (Intel Xeon).", "RPBE single point, with a search for lower electronic states, in the DFT code (210 atoms): 638 s on 16 vCPUs (AMD EPYC).", "r²SCAN relaxations of forms, paths and saddles in the DFT code, 5 runs (97 atoms): 185 to 1,784 s each on 8 vCPUs (AMD EPYC, Intel Xeon).", "r²SCAN single point, with a search for lower electronic states, in the DFT code, 6 runs (96 to 97 atoms): 359 to 665 s each on 8 vCPUs (AMD EPYC, Intel Xeon).", "PBEsol single point, with a search for lower electronic states, in the DFT code, 3 runs (96 to 97 atoms): 225 to 239 s each on 8 vCPUs (AMD EPYC, Intel Xeon).", "RPBE single point, with a search for lower electronic states, in the DFT code, 3 runs (96 to 97 atoms): 230 to 293 s each on 8 vCPUs (AMD EPYC, Intel Xeon)."]}